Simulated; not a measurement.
{"series": "Adsorption of the hydrides of C, N, O and F on amorphous SiO₂ with 4.1 Si–CH₃ per nm²", "what_changes": "the element", "about": "These values are gathered from the members' own records, and the series may have further members that aren't given here. A pair of members is compared in the methods that have both. The methods disagree on it if two put it in opposite orders, each by more than any stated margin, and it's otherwise too close to tell if one is within that margin. Signs are counted likewise. A percentage is null where the mean size is within the margin. Agreement between methods doesn't show that they're right.", "quantities": [{"quantity": "adsorption energy, in eV", "methods_and_checks": ["Plane-wave PAW DFT, with one adsorbate in a periodic slab's cell. A learned potential proposed the poses, r²SCAN+rVV10 relaxed the best, and the other functionals took its lowest structure, which they relaxed again on metals and left as it was elsewhere, so another form may be lower in them. Each value is for the lowest structure found in which the adsorbate stays whole, counted from the clean slab and the free adsorbate, and is negative for binding. A member that reacted in every start, or in effect in its lowest structure, is missing. Reactions weren't searched for and no barrier was calculated, so a member with no remark on a lower product may be only metastable too. Members can also differ in their cell, as each one's coverage shows, and unlike surfaces in their slab's thickness and in how fully they're ended."], "members": [{"member": "CH4", "note": "0.7 per nm²; no bond to the surface, reaching below the outermost atoms; its class is unchecked against measurements", "r²SCAN+rVV10": -0.2, "rev-vdW-DF2": -0.21, "RPBE-D3": -0.24, "HSE06-D3": -0.25, "ωB97M-V": -0.22}, {"member": "NH3", "note": "0.7 per nm²; hydrogen-bonded, reaching below the outermost atoms; its class is unchecked against measurements", "r²SCAN+rVV10": -0.37, "rev-vdW-DF2": -0.36, "RPBE-D3": -0.37, "HSE06-D3": -0.4, "ωB97M-V": -0.38}, {"member": "H2O", "note": "0.7 per nm²; hydrogen-bonded, reaching below the outermost atoms; its class is unchecked against measurements", "r²SCAN+rVV10": -0.43, "rev-vdW-DF2": -0.39, "RPBE-D3": -0.37, "HSE06-D3": -0.41, "ωB97M-V": -0.41}, {"member": "HF", "note": "0.7 per nm²; hydrogen-bonded, reaching below the outermost atoms; its class is unchecked against measurements", "r²SCAN+rVV10": -0.48, "rev-vdW-DF2": -0.4, "RPBE-D3": -0.34, "HSE06-D3": -0.39, "ωB97M-V": -0.42}], "agreement": {"margin": 0.05, "all methods": {"on_each_member's_sign": {"agree": 4, "disagree": 0}, "on_each_pair's_order": {"agree": 3, "disagree": 0, "too_close_to_tell": 3}}, "rev-vdW-DF2 against r²SCAN+rVV10": {"on_each_member's_sign": {"agree": 4, "disagree": 0}, "on_each_pair's_order": {"agree": 3, "disagree": 0, "too_close_to_tell": 3}, "mean_difference": 0.03, "mean_absolute_difference_as_percent_of_the_mean_size": 9.5, "mean_absolute_difference_in_changes_between_members_as_percent_of_their_mean_size": 33.3}, "RPBE-D3 against r²SCAN+rVV10": {"on_each_member's_sign": {"agree": 4, "disagree": 0}, "on_each_pair's_order": {"agree": 3, "disagree": 0, "too_close_to_tell": 3}, "mean_difference": 0.04, "mean_absolute_difference_as_percent_of_the_mean_size": 16.2, "mean_absolute_difference_in_changes_between_members_as_percent_of_their_mean_size": 66.7}, "HSE06-D3 against r²SCAN+rVV10": {"on_each_member's_sign": {"agree": 4, "disagree": 0}, "on_each_pair's_order": {"agree": 3, "disagree": 0, "too_close_to_tell": 3}, "mean_difference": 0.0075, "mean_absolute_difference_as_percent_of_the_mean_size": 12.8, "mean_absolute_difference_in_changes_between_members_as_percent_of_their_mean_size": 52.2}, "ωB97M-V against r²SCAN+rVV10": {"on_each_member's_sign": {"agree": 4, "disagree": 0}, "on_each_pair's_order": {"agree": 3, "disagree": 0, "too_close_to_tell": 3}, "mean_difference": 0.0125, "mean_absolute_difference_as_percent_of_the_mean_size": 7.4, "mean_absolute_difference_in_changes_between_members_as_percent_of_their_mean_size": 30.0}}}]}